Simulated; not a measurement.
{"formula": "Sr2Al2GeO7", "space_group": "P2_1", "property": "Raman spectrum", "method": {"name": "harmonic modes at Γ, from force constants, Born charges and Raman tensors by perturbation theory in r²SCAN, with Placzek's formula for a powder's areas at 532 nm and 300 K, off resonance", "program": "The DFT code, with our own scripts for the modes, their symmetries and their areas", "known_error": "In our tests on 40 insulators, half of 110 measured Raman lines were met within 1.4%, and nine in ten within 7%; the line of largest area was the one that is measured strongest in 8 of 10 crystals (whose spectra we took from memory), and no efficiency was set against a measured one."}, "notes": ["Strongest means of largest area. Widths aren't calculated, and a narrow line may stand taller.", "Only a few kinds of bond are examined in naming a mode's motion, so it may also stretch others.", "Stability away from Γ wasn't calculated.", "The remaining notes are on the crystal's structure and ground state.", "The gap in r²SCAN is typically 20 to 30% too narrow, by our tests."], "values": {"lines_allowed_by_symmetry": 69, "strongest_line_cm-1": 570, "strongest_line_percent_of_area": 33, "strongest_line_efficiency_1e-9_per_cm_per_sr": 44, "total_efficiency_1e-9_per_cm_per_sr": 130, "lines": [{"frequency_cm-1": 73, "symmetry": "A", "area_percent_of_strongest": 4, "kinetic_energy_and_motion": "Sr 95%"}, {"frequency_cm-1": 89, "symmetry": "B", "area_percent_of_strongest": "<1", "kinetic_energy_and_motion": "Sr 51%, O 37%"}, {"frequency_cm-1": 90, "symmetry": "A", "area_percent_of_strongest": "<1", "kinetic_energy_and_motion": "Sr 51%, O 35%"}, {"frequency_cm-1": 100, "symmetry": "B", "area_percent_of_strongest": "<1", "kinetic_energy_and_motion": "Sr 75%, O 19%"}, {"frequency_cm-1": 117, "symmetry": "A", "area_percent_of_strongest": "<1", "kinetic_energy_and_motion": "Sr 62%, O 16%, Ge 16%"}, {"frequency_cm-1": 119, "symmetry": "B", "area_percent_of_strongest": "<1", "kinetic_energy_and_motion": "Sr 70%"}, {"frequency_cm-1": 129, "symmetry": "A", "area_percent_of_strongest": 3, "kinetic_energy_and_motion": "Sr 94%"}, {"frequency_cm-1": 137, "symmetry": "A", "area_percent_of_strongest": "<1", "kinetic_energy_and_motion": "Sr 44%, Ge 32%, O 20%"}, {"frequency_cm-1": 143, "symmetry": "B", "area_percent_of_strongest": "<1", "kinetic_energy_and_motion": "Sr 50%, O 25%, Ge 16%"}, {"frequency_cm-1": 147, "symmetry": "A", "area_percent_of_strongest": 2, "kinetic_energy_and_motion": "Sr 48%, Ge 27%, O 20%"}, {"frequency_cm-1": 148, "symmetry": "B", "area_percent_of_strongest": 1, "kinetic_energy_and_motion": "Sr 37%, Ge 36%, O 20%"}, {"frequency_cm-1": 148, "symmetry": "A", "area_percent_of_strongest": "<1", "kinetic_energy_and_motion": "Sr 62%, O 24%"}, {"frequency_cm-1": 171, "symmetry": "A", "area_percent_of_strongest": "<1", "kinetic_energy_and_motion": "Ge 42%, O 39%"}, {"frequency_cm-1": 179, "symmetry": "B", "area_percent_of_strongest": "<1", "kinetic_energy_and_motion": "Sr 63%, O 21%"}, {"frequency_cm-1": 181, "symmetry": "A", "area_percent_of_strongest": 3, "kinetic_energy_and_motion": "O 52%, Al 25%, Sr 15%"}, {"frequency_cm-1": 188, "symmetry": "B", "area_percent_of_strongest": "<1", "kinetic_energy_and_motion": "O 52%, Sr 35%"}, {"frequency_cm-1": 194, "symmetry": "A", "area_percent_of_strongest": 2, "kinetic_energy_and_motion": "O 46%, Sr 39%"}, {"frequency_cm-1": 195, "symmetry": "B", "area_percent_of_strongest": 1, "kinetic_energy_and_motion": "O 44%, Sr 42%"}, {"frequency_cm-1": 201, "symmetry": "B", "area_percent_of_strongest": "<1", "kinetic_energy_and_motion": "Sr 59%, O 30%"}, {"frequency_cm-1": 206, "symmetry": "B", "area_percent_of_strongest": "<1", "kinetic_energy_and_motion": "O 54%, Ge 19%, Al 16%"}, {"frequency_cm-1": 217, "symmetry": "A", "area_percent_of_strongest": 1, "kinetic_energy_and_motion": "O 51%, Al 38%"}, {"frequency_cm-1": 224, "symmetry": "A", "area_percent_of_strongest": 7, "kinetic_energy_and_motion": "O 72%"}, {"frequency_cm-1": 242, "symmetry": "B", "area_percent_of_strongest": "<1", "kinetic_energy_and_motion": "O 69%, Ge 17%"}, {"frequency_cm-1": 246, "symmetry": "A", "area_percent_of_strongest": 1, "kinetic_energy_and_motion": "O 81%"}, {"frequency_cm-1": 249, "symmetry": "B", "area_percent_of_strongest": 4, "kinetic_energy_and_motion": "O 76%"}, {"frequency_cm-1": 256, "symmetry": "B", "area_percent_of_strongest": 7, "kinetic_energy_and_motion": "O 91%"}, {"frequency_cm-1": 259, "symmetry": "A", "area_percent_of_strongest": 7, "kinetic_energy_and_motion": "O 93%"}, {"frequency_cm-1": 270, "symmetry": "A", "area_percent_of_strongest": 4, "kinetic_energy_and_motion": "O 68%, Al 20%"}, {"frequency_cm-1": 282, "symmetry": "A", "area_percent_of_strongest": 7, "kinetic_energy_and_motion": "O 78%"}, {"frequency_cm-1": 284, "symmetry": "B", "area_percent_of_strongest": 6, "kinetic_energy_and_motion": "O 53%, Al 36%"}, {"frequency_cm-1": 291, "symmetry": "B", "area_percent_of_strongest": 4, "kinetic_energy_and_motion": "O 69%, Al 17%"}, {"frequency_cm-1": 291, "symmetry": "A", "area_percent_of_strongest": 8, "kinetic_energy_and_motion": "O 86%"}, {"frequency_cm-1": 318, "symmetry": "B", "area_percent_of_strongest": 3, "kinetic_energy_and_motion": "O 74%, Al 21%"}, {"frequency_cm-1": 320, "symmetry": "A", "area_percent_of_strongest": 3, "kinetic_energy_and_motion": "O 73%, Al 19%"}, {"frequency_cm-1": 340, "symmetry": "B", "area_percent_of_strongest": 1, "kinetic_energy_and_motion": "O 75%"}, {"frequency_cm-1": 342, "symmetry": "A", "area_percent_of_strongest": 2, "kinetic_energy_and_motion": "O 78%"}, {"frequency_cm-1": 343, "symmetry": "B", "area_percent_of_strongest": "<1", "kinetic_energy_and_motion": "O 74%, Al 19%"}, {"frequency_cm-1": 360, "symmetry": "B", "area_percent_of_strongest": 1, "kinetic_energy_and_motion": "O 68%, Al 25%"}, {"frequency_cm-1": 361, "symmetry": "A", "area_percent_of_strongest": 2, "kinetic_energy_and_motion": "O 68%, Al 21%"}, {"frequency_cm-1": 400, "symmetry": "A", "area_percent_of_strongest": 2, "kinetic_energy_and_motion": "O 71%, Al 23%"}, {"frequency_cm-1": 412, "symmetry": "B", "area_percent_of_strongest": 1, "kinetic_energy_and_motion": "O 65%, Al 34%"}, {"frequency_cm-1": 415, "symmetry": "A", "area_percent_of_strongest": 1, "kinetic_energy_and_motion": "O 71%, Al 27%"}, {"frequency_cm-1": 457, "symmetry": "B", "area_percent_of_strongest": 1, "kinetic_energy_and_motion": "O 87%"}, {"frequency_cm-1": 468, "symmetry": "B", "area_percent_of_strongest": "<1", "kinetic_energy_and_motion": "O 88%"}, {"frequency_cm-1": 472, "symmetry": "A", "area_percent_of_strongest": 2, "kinetic_energy_and_motion": "O 88%"}, {"frequency_cm-1": 532, "symmetry": "B", "area_percent_of_strongest": "<1", "kinetic_energy_and_motion": "O 87%"}, {"frequency_cm-1": 545, "symmetry": "A", "area_percent_of_strongest": 2, "kinetic_energy_and_motion": "O 60%, Al 28%"}, {"frequency_cm-1": 562, "symmetry": "B", "area_percent_of_strongest": 1, "kinetic_energy_and_motion": "O 67%, Al 23%"}, {"frequency_cm-1": 570, "symmetry": "A", "area_percent_of_strongest": 100, "kinetic_energy_and_motion": "O 83%"}, {"frequency_cm-1": 591, "symmetry": "B", "area_percent_of_strongest": "<1", "kinetic_energy_and_motion": "O 58%, Al 35%"}, {"frequency_cm-1": 591, "symmetry": "A", "area_percent_of_strongest": 2, "kinetic_energy_and_motion": "O 58%, Al 37%"}, {"frequency_cm-1": 599, "symmetry": "A", "area_percent_of_strongest": "<1", "kinetic_energy_and_motion": "O 51%, Al 40%"}, {"frequency_cm-1": 633, "symmetry": "B", "area_percent_of_strongest": "<1", "kinetic_energy_and_motion": "Al 56%, O 37%; stretches Al–O"}, {"frequency_cm-1": 644, "symmetry": "B", "area_percent_of_strongest": "<1", "kinetic_energy_and_motion": "O 57%, Al 39%; stretches Al–O"}, {"frequency_cm-1": 655, "symmetry": "A", "area_percent_of_strongest": "<1", "kinetic_energy_and_motion": "Al 63%, O 36%; stretches Al–O"}, {"frequency_cm-1": 738, "symmetry": "A", "area_percent_of_strongest": 5, "kinetic_energy_and_motion": "O 83%; stretches Ge–O and Al–O"}, {"frequency_cm-1": 760, "symmetry": "B", "area_percent_of_strongest": 2, "kinetic_energy_and_motion": "O 74%, Al 22%; stretches Al–O"}, {"frequency_cm-1": 776, "symmetry": "B", "area_percent_of_strongest": 4, "kinetic_energy_and_motion": "O 81%; stretches Ge–O"}, {"frequency_cm-1": 777, "symmetry": "A", "area_percent_of_strongest": 14, "kinetic_energy_and_motion": "O 77%; stretches Ge–O and Al–O"}, {"frequency_cm-1": 778, "symmetry": "B", "area_percent_of_strongest": 9, "kinetic_energy_and_motion": "O 82%; stretches Ge–O"}, {"frequency_cm-1": 781, "symmetry": "A", "area_percent_of_strongest": 17, "kinetic_energy_and_motion": "O 81%; stretches Ge–O and Al–O"}, {"frequency_cm-1": 790, "symmetry": "A", "area_percent_of_strongest": 16, "kinetic_energy_and_motion": "O 77%, Al 20%; stretches Al–O"}, {"frequency_cm-1": 794, "symmetry": "A", "area_percent_of_strongest": 6, "kinetic_energy_and_motion": "O 69%, Al 30%; stretches Al–O"}, {"frequency_cm-1": 801, "symmetry": "B", "area_percent_of_strongest": 1, "kinetic_energy_and_motion": "O 57%, Al 42%; stretches Al–O"}, {"frequency_cm-1": 830, "symmetry": "B", "area_percent_of_strongest": "<1", "kinetic_energy_and_motion": "O 81%, Al 15%; stretches Al–O"}, {"frequency_cm-1": 832, "symmetry": "A", "area_percent_of_strongest": 2, "kinetic_energy_and_motion": "O 80%, Al 18%; stretches Al–O"}, {"frequency_cm-1": 837, "symmetry": "B", "area_percent_of_strongest": "<1", "kinetic_energy_and_motion": "O 79%, Al 19%; stretches Al–O"}, {"frequency_cm-1": 896, "symmetry": "A", "area_percent_of_strongest": 13, "kinetic_energy_and_motion": "O 83%; stretches Al–O and Ge–O"}, {"frequency_cm-1": 896, "symmetry": "B", "area_percent_of_strongest": 4, "kinetic_energy_and_motion": "O 82%, Al 15%; stretches Al–O and Ge–O"}], "optical_modes_by_where_symmetry_allows_them": {"Raman and infrared": "35A + 34B"}, "mean_electronic_permittivity": 2.89}, "structure": {"cell": {"a": 5.337, "b": 7.921, "c": 7.93, "beta": 90.72}, "sites": [["Sr", "2a", 0.0058, 0, 0.3988], ["Sr", "2a", 0.0176, 0.3219, 0.0749], ["Al", "2a", 0.4681, 0.5225, 0.8949], ["Al", "2a", 0.4991, 0.6673, 0.25], ["Ge", "2a", 0.4644, 0.8097, 0.6082], ["O", "2a", 0.2101, 0.0236, 0.111], ["O", "2a", 0.2135, 0.3069, 0.3924], ["O", "2a", 0.3114, 0.7452, 0.4184], ["O", "2a", 0.3182, 0.335, 0.8236], ["O", "2a", 0.3187, 0.0051, 0.6519], ["O", "2a", 0.3237, 0.5744, 0.0874], ["O", "2a", 0.3295, 0.6747, 0.7572]], "relaxed_in": "r²SCAN", "starting_structure": "a guess, made by putting other elements into another crystal's structure, and relaxing or resizing it with learned potentials"}, "ground_state": {"method": "r²SCAN", "program": "dft", "energy_above_hull_meV_per_atom": 0, "magnetic_order": "none"}, "notes_on_the_results": {"notes": ["In the vibration at 570 cm⁻¹, with the largest move of an atom taken as 0.1 Å, the first-order changes of length include +0.01 to +0.07 Å for Al–O (1.72 to 1.79 Å long, and changing most at 1.78), −0.02 to +0.07 Å for Ge–O (1.72 to 1.78 Å long, and changing most at 1.78) and −0.07 to 0.00 Å for Sr–O (2.48 to 2.97 Å long, and changing most at 2.60).", "For the three strongest lines, the sites with at least 15% of the kinetic energy are: O3 (18%), O7 (15%) and O6 (15%) in the A line at 570 cm⁻¹; O2 (41%) in the A line at 781 cm⁻¹; O1 (35%) and Al1 (19%) in the A line at 790 cm⁻¹. An element's sites are numbered in the structure's order.", "Polar modes are given at their transverse frequencies, with only the Raman area that is scattered within about 15 cm⁻¹ of those. Their longitudinal and oblique waves scatter at other frequencies, up to 903 cm⁻¹, and are left out of the lines, the total and the shares."]}, "run_times": {"this_property": ["r²SCAN DFPT Γ-point phonons, permittivity and Born charges with their ground state (24 atoms, 24 k-points, further k-points of its own for the field's response): 58 s on 16 vCPUs (AMD EPYC).", "r²SCAN DFPT Raman tensors and χ⁽²⁾ with their ground state (24 atoms, 12 k-points, 36-point k-mesh for the density and further k-points of its own for the field's response): 76 s on 16 vCPUs (AMD EPYC).", "Together these used 36 vCPU-minutes."]}}